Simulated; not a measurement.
{"formula": "Eu3AsSe2", "space_group": "Immm", "property": "magnetic ground state among collinear orders", "method": {"name": "r²SCAN+rVV10", "program": "dft", "known_error": "On compounds whose moments are Eu's in our tests, it told rightly whether a magnet has a net moment or is an antiferromagnet in 40 of 65, gave a net moment to 25 of the 51 antiferromagnets, and gave moments to all 6 that have no magnetic order. Its competing phases and elements may have used any of our builds. Put on one zero, their energies agreed within 0.13 meV per atom in nine of ten, but about one magnetic run in fifty ended in another state."}, "notes": ["The moments are spins alone, and a site's is that within a sphere whose radius is about 0.4 of its atom's shortest bond.", "A label such as Eu1 counts that element's sites, in the structure's order.", "The polarisation is averaged over about 0.1 eV.", "r²SCAN can make the volume of a compound of divalent Eu 5% too small."], "caution": "Some of these results are doubtful; see the notes after them.", "structure": {"cell": {"a": 4.274, "b": 6.048, "c": 12.882}, "sites": [["Eu", "2a", 0, 0, 0], ["Eu", "4i", 0, 0, 0.3374], ["As", "2d", 0.5, 0, 0.5], ["Se", "4j", 0.5, 0, 0.1681]], "relaxed_in": "r²SCAN+rVV10", "starting_structure": "a guess, made by putting other elements into another crystal's structure, and relaxing or resizing it with learned potentials"}, "values": {"magnetic_order": "ferromagnetic", "kind_of_order_is_decided_in_this_method": true, "net_moment_μB_per_formula_unit": 20.0, "magnetisation_T": 1.4, "site_moments_μB": {"Eu1": 6.66, "Eu2": 6.65, "As": -0.18, "Se": -0.09}, "spin_polarisation_at_fermi_level_percent": 100, "whole_band_gap_of_the_insulating_spin_eV": 1.16, "list_of_orders": [{"order": "parallel spins", "energy_meV_per_magnetic_atom": 0}, {"order": "spins opposed in half of the Eu2–Eu2 pairs at 4.19 Å, 1/4 of the Eu1–Eu2 pairs at 4.25 Å, 1/4 of the Eu2–Eu2 pairs at 4.33 Å, half at 6.05 Å and half of the Eu1–Eu2 pairs at 6.10 Å", "energy_meV_per_magnetic_atom": 8.2}, {"order": "spins opposed in none of the Eu2–Eu2 pairs at 4.19 Å, none of the Eu1–Eu2 pairs at 4.25 Å, all of the Eu2–Eu2 pairs at 4.33 Å, none at 6.05 Å and all of the Eu1–Eu2 pairs at 6.10 Å", "energy_meV_per_magnetic_atom": 12.2}, {"order": "spins opposed in all of the Eu2–Eu2 pairs at 4.19 Å, half of the Eu1–Eu2 pairs at 4.25 Å, half of the Eu2–Eu2 pairs at 4.33 Å, all at 6.05 Å and all of the Eu1–Eu2 pairs at 6.10 Å", "energy_meV_per_magnetic_atom": 16.2}]}, "ground_state": {"method": "r²SCAN+rVV10", "program": "dft", "energy_above_hull_meV_per_atom": 0}, "notes_on_the_results": {"notes": ["By their coarse meshes of k-points, the list's energies can be several meV off.", "The pairs that Se bridges at over 140° are Eu–Se–Eu at 6.05 Å (177°) and 6.10 Å (180°).", "This is the lowest state found from 12 collinear starts. The list's distances and energies, per Eu, are from rougher runs with fewer k-points, on the structure relaxed from parallel spins. With the two compared states relaxed and with the full k-points, the best other state of short period (spins opposed in all of the Eu2–Eu2 pairs at 4.19 Å, half of Eu1–Eu2 at 4.25 Å, half of Eu2–Eu2 at 4.33 Å, all at 6.05 Å and all of Eu1–Eu2 at 6.10 Å) lies 15.6 meV per Eu higher. An order that turns over less often, as with two layers up and two down, or unevenly, as with one spin in four, lies closer to parallel spins, at +7.7 meV per Eu with the full k-points, but isn't counted as the best other state. At least one more order whose period is longer than the shortest in its direction lies closer too, and isn't counted either. The list leaves out further states, from +13.5 up.", "It is a half-metal, with its gap in the minority spin. r²SCAN puts europium's filled 4f states too high, which often closes a gap, and then makes its magnetic order and spin polarisation unreliable. In that functional the crystal's electrons nearly fill whole bands, so the real one may well be a semiconductor.", "r²SCAN+rVV10 can choose the wrong magnetic order in a metal."]}}